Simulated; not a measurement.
{"property": "how strain changes a point defect's energies", "host": "silicon", "formula": "Si", "defect": "Al on a site of Si paired with Pt on a site of Si", "symbol": "Al_Si–Pt_Si", "method": "Plane-wave PAW DFT, in a supercell of 256 sites with one k-point away from Γ, Gaussian smearing of 0.01 eV and no symmetry, at 0 K and without vibrations, dispersion or spin–orbit coupling. Each charge starts from its own lowest site, structure and spin, which a search of many sites, rebonded shapes and random moves had found in r²SCAN and HSE06, without strain and with an older build. Other low shapes or spins were tried again here, and any that came lower was taken. HSE06 relaxed the atoms to 0.005 eV/Å without strain, and to 0.01 at each strain of the series. DD-r²SCAN and r²SCAN each moved the atoms again, without strain. Each method has its own lattice and elastic constants, and its cutoff's middle is 390 eV in HSE06, 570 eV in DD-r²SCAN and 570 eV in r²SCAN. DD-r²SCAN is a dielectric-dependent global hybrid on r²SCAN, whose 8.5% of exact exchange is the inverse of r²SCAN's optical permittivity. G₀W₀ gives only the slope of the host's gap, on r²SCAN's orbitals and lattice and among 6×6×6 k-points, and warned that its gap or screening isn't converged. Each relaxed cell was searched for lower electronic states, with an open shell's net spin held. A strained one starts from the unstrained structure and magnetic order, so another form may come lower under strain. Dipoles come from the stress less the perfect supercell's, averaged over the defect's own symmetry. Charged formation energies have Kumagai and Oba's correction, with r²SCAN's static permittivity and its slope in the strain. Their dipoles take the band edge's own slope, in place of the program's estimated offset.", "known_error": "Against measurements, and as a share of their mean size, HSE06 missed the volumes of 12 dopants in Si, Ge, GaAs and diamond by 20% on average, the pressure shifts of 16 levels in Si, Ge, GaAs and InP by 19%, and the traceless dipoles of 6 defects in Si and diamond by 26%, with every clear sign right. Most of those levels' shifts are largely the band's own. No other host was checked, and so no oxide or nitride.", "definitions": "Strain and stress are positive in tension. The conventional cell's a lies along x and its b in the plane of x and y, and tensors are listed as xx, yy, zz, yz, xz and xy. The elastic dipole is minus the formation energy's slope in the strain, with the atoms' chemical potentials fixed. The relaxation volume is that energy's slope in the pressure, where 1 Å³ is 6.24 meV/GPa. It's the crystal's change of volume at a fixed number of sites. An atom's listed neighbours are only its nearest, and may leave out bonds that are over about a tenth longer. A charged defect's values depend on where its electrons go, and have the Fermi level tied to the valence band's top unless they name the conduction band. Where a strain splits either edge, dipoles and slopes take its mean, while the series takes the highest valence state and the lowest conduction one. Under biaxial strain the crystal is a film on the named plane with a free face, and under uniaxial stress a bar along the named direction with free sides, both by linear elasticity. Slopes are for the printed orientation under each equivalent plane or direction. The series takes at each sign the one that lowers the energy most, as if the defect could turn. Each charge is oriented and turned by itself, so the difference of two charges' printed slopes needn't be a level's.", "notes": ["At the charge -1: Another spin lay close in the search, so the spin is uncertain."], "host_crystal": {"space_group": "Fd-3m", "a_b_c_Å": {"HSE06": [5.439, 5.439, 5.439], "DD-r²SCAN": [5.438, 5.438, 5.438], "r²SCAN": [5.444, 5.444, 5.444]}, "volume_per_atom_Å3": {"HSE06": 20.11, "DD-r²SCAN": 20.1, "r²SCAN": 20.17}, "bulk_modulus_GPa": {"HSE06": 98, "DD-r²SCAN": 99, "r²SCAN": 97}, "elastic_constants_in_HSE06_GPa": {"C11": 169, "C12": 63, "C44": 81}, "band_gap_eV": {"HSE06": 1.14, "DD-r²SCAN": 1.13, "r²SCAN": 0.77}, "gap_under_pressure_meV_per_GPa": {"HSE06": -17.8, "DD-r²SCAN": -17.0, "r²SCAN": -17.7, "G₀W₀": -15.4}, "dipole_to_add_per_unit_charge_for_the_conduction_band_in_HSE06_eV": [-1.7, -1.7, -1.7, 0.0, 0.0, 0.0]}, "states": [{"charge": 1, "net_spin_μB": 0, "structure_in_HSE06": {"point_group_within_0.04_Å": "3m", "in_words": "One Pt has 3 Si at 2.36 Å and 1 Al at 2.45 Å, and lies on a site of Si, which in the perfect crystal has 4 neighbours at a mean 2.35 Å. One Al has 3 Si at 2.44 Å and 1 Pt at 2.45 Å, and lies on a site of Si, which in the perfect crystal has 4 neighbours at a mean 2.35 Å.", "nearest_atoms_Å": ["Pt -0.71 -0.71 0.71", "Al 0.71 0.71 -0.71", "Si -2.04 0.71 2.04", "Si 0.71 -2.04 2.04", "Si -2.04 -2.04 -0.71", "Si 2.09 -0.76 -2.09", "Si -0.76 2.09 -2.09", "Si 2.09 2.09 0.76"]}, "Bader_charges_and_volumes_in_HSE06": "Pt -1.73 e and 31.6 Å³; Al +1.88 e and 8.3 Å³", "elastic_dipole_eV": {"HSE06": [2.2, 2.2, 2.2, 0.8, 0.8, -0.8], "DD-r²SCAN": [2.2, 2.2, 2.2, 0.8, 0.8, -0.8], "r²SCAN": [2.2, 2.2, 2.2, 0.8, 0.8, -0.8]}, "relaxation_volume_Å3": {"HSE06": 3.6, "DD-r²SCAN": 3.5, "r²SCAN": 3.6}, "relaxation_volume_with_the_Fermi_level_at_the_conduction_band_Å3": {"HSE06": 0.7, "DD-r²SCAN": 0.8, "r²SCAN": 0.8}, "slopes_of_the_formation_energy": {"meV_per_%_of_biaxial_strain": {"(0 0 1), (0 1 0), (1 0 0)": {"HSE06": -27, "DD-r²SCAN": -27, "r²SCAN": -28}}, "meV_per_%_of_strain_under_uniaxial_stress": {"[1 1 0], [1 0 -1], [0 1 -1]": {"HSE06": -5, "DD-r²SCAN": -4, "r²SCAN": -5}, "[1 -1 0], [0 1 1], [1 0 1]": {"HSE06": -21, "DD-r²SCAN": -21, "r²SCAN": -21}}}}, {"charge": 0, "net_spin_μB": 1, "structure_in_HSE06": {"point_group_within_0.04_Å": "m", "in_words": "One Pt has 3 Si at 2.34 Å and 1 Al at 2.44 Å, and lies 0.21 Å from a site of Si, which in the perfect crystal has 4 neighbours at a mean 2.35 Å. One Al has 3 Si at 2.44 to 2.45 Å and 1 Pt at 2.44 Å, and lies on a site of Si, which in the perfect crystal has 4 neighbours at a mean 2.35 Å. The largest moments, in μB, are 0.20 on Pt, 0.13 on Si and 0.13 on Si.", "nearest_atoms_Å": ["Pt 0.75 0.68 0.68", "Al -0.75 -0.68 -0.68", "Si 1.88 2.07 -0.82", "Si -0.76 1.94 1.94", "Si 1.88 -0.82 2.07", "Si -2.16 0.69 -2.12", "Si -2.17 -2.12 0.69", "Si 0.63 -2.10 -2.11"]}, "Bader_charges_and_volumes_in_HSE06": "Pt -1.84 e and 31.7 Å³; Al +1.93 e and 7.9 Å³", "elastic_dipole_eV": {"HSE06": [-0.3, 3.2, 3.2, -5.1, -0.4, -0.4], "DD-r²SCAN": [-0.3, 3.1, 3.1, -5.0, -0.4, -0.4], "r²SCAN": [-0.2, 3.1, 3.1, -4.9, -0.4, -0.4]}, "relaxation_volume_Å3": {"HSE06": 3.3, "DD-r²SCAN": 3.2, "r²SCAN": 3.3}, "slopes_of_the_formation_energy": {"meV_per_%_of_biaxial_strain": {"(0 0 1), (0 1 0)": {"HSE06": -6, "DD-r²SCAN": -6, "r²SCAN": -6}, "(1 0 0)": {"HSE06": -65, "DD-r²SCAN": -65, "r²SCAN": -63}}, "meV_per_%_of_strain_under_uniaxial_stress": {"[1 1 0], [1 0 1]": {"HSE06": 2, "DD-r²SCAN": 2, "r²SCAN": 2}, "[1 -1 0], [1 0 -1]": {"HSE06": -7, "DD-r²SCAN": -7, "r²SCAN": -8}, "[0 1 1]": {"HSE06": 23, "DD-r²SCAN": 23, "r²SCAN": 22}, "[0 1 -1]": {"HSE06": -84, "DD-r²SCAN": -84, "r²SCAN": -82}}}}, {"charge": -1, "net_spin_μB": 0, "structure_in_HSE06": {"point_group_within_0.04_Å": "m", "in_words": "One Pt has 3 Si at 2.31 to 2.32 Å and 1 Al at 2.43 Å, and lies 0.35 Å from a site of Si, which in the perfect crystal has 4 neighbours at a mean 2.35 Å. One Al has 1 Pt at 2.43 Å and 3 Si at 2.44 to 2.46 Å, and lies 0.22 Å from a site of Si, which in the perfect crystal has 4 neighbours at a mean 2.35 Å.", "nearest_atoms_Å": ["Pt 0.79 0.65 0.65", "Al -0.79 -0.65 -0.65", "Si 1.71 2.09 -0.91", "Si 1.70 -0.91 2.09", "Si -0.80 1.84 1.84", "Si -2.24 -2.14 0.63", "Si -2.24 0.63 -2.14", "Si 0.52 -2.12 -2.12"]}, "elastic_dipole_eV": {"HSE06": [-3.2, 3.4, 3.4, -9.2, -0.1, -0.1], "DD-r²SCAN": [-3.1, 3.5, 3.5, -9.1, -0.1, -0.1], "r²SCAN": [-3.0, 3.5, 3.5, -8.9, -0.1, -0.1]}, "relaxation_volume_Å3": {"HSE06": 2.0, "DD-r²SCAN": 2.2, "r²SCAN": 2.2}, "relaxation_volume_with_the_Fermi_level_at_the_conduction_band_Å3": {"HSE06": 4.8, "DD-r²SCAN": 4.9, "r²SCAN": 5.1}, "slopes_of_the_formation_energy": {"meV_per_%_of_biaxial_strain": {"(0 0 1), (0 1 0)": {"HSE06": 23, "DD-r²SCAN": 22, "r²SCAN": 20}, "(1 0 0)": {"HSE06": -92, "DD-r²SCAN": -94, "r²SCAN": -92}}, "meV_per_%_of_strain_under_uniaxial_stress": {"[1 1 0], [1 0 1]": {"HSE06": 12, "DD-r²SCAN": 11, "r²SCAN": 11}, "[1 -1 0], [1 0 -1]": {"HSE06": 10, "DD-r²SCAN": 9, "r²SCAN": 8}, "[0 1 1]": {"HSE06": 55, "DD-r²SCAN": 53, "r²SCAN": 52}, "[0 1 -1]": {"HSE06": -141, "DD-r²SCAN": -141, "r²SCAN": -138}}}}], "levels": [{"transition": "(+1/0)", "above_the_valence_band_eV": {"HSE06": 0.35, "DD-r²SCAN": 0.34, "r²SCAN": 0.22}, "growth_of_its_distance_from_the_valence_band_meV_per_GPa": {"HSE06": -2, "DD-r²SCAN": -2, "r²SCAN": -2}, "growth_of_its_distance_from_the_conduction_band_meV_per_GPa": {"HSE06": -16, "DD-r²SCAN": -15, "r²SCAN": -16}}, {"transition": "(0/-1)", "above_the_valence_band_eV": {"HSE06": 0.64, "DD-r²SCAN": 0.66, "r²SCAN": 0.52}, "growth_of_its_distance_from_the_valence_band_meV_per_GPa": {"HSE06": -8, "DD-r²SCAN": -7, "r²SCAN": -7}, "growth_of_its_distance_from_the_conduction_band_meV_per_GPa": {"HSE06": -10, "DD-r²SCAN": -10, "r²SCAN": -11}}], "agreement_of_the_methods": "Each of the defect's volumes and slopes has 3 methods. Of the 19 that aren't close to zero, they agree on every sign, and their range is a median 4% of the largest size. They agree on the order of the charges' volumes.", "series_in_HSE06": {"hydrostatic_pressure": {"volume_change_%": [-1.5, 0.0, 1.5], "pressure_GPa": [1.52, 0.0, -1.42], "band_gap_eV": [1.109, 1.136, 1.162], "charge_+1": {"change_in_formation_energy_meV": [33, 0, -33], "the_same_at_the_conduction_band_meV": [6, 0, -7], "mean_distance_from_Pt_to_its_3_nearest_Si_Å": [2.348, 2.357, 2.367], "mean_distance_from_Al_to_its_3_nearest_Si_Å": [2.425, 2.438, 2.45]}, "charge_0": {"change_in_formation_energy_meV": [30, 0, -30], "mean_distance_from_Pt_to_its_3_nearest_Si_Å": [2.331, 2.34, 2.349], "mean_distance_from_Al_to_its_3_nearest_Si_Å": [2.429, 2.441, 2.453]}, "charge_-1": {"change_in_formation_energy_meV": [17, 0, -20], "mean_distance_from_Pt_to_its_3_nearest_Si_Å": [2.307, 2.314, 2.322], "mean_distance_from_Al_to_its_1_nearest_Pt_Å": [2.417, 2.429, 2.441]}, "(+1/0)_above_the_valence_band_eV": [0.352, 0.355, 0.357], "(0/-1)_above_the_valence_band_eV": [0.624, 0.637, 0.648]}, "biaxial_strain_on_(0 0 1)_unless_another_is_named": {"strain_%": [-2.0, -1.0, 0.0, 1.0, 2.0], "stress_GPa": [-3.92, -1.9, 0.0, 1.8, 3.49], "volume_change_per_unit_strain": 1.26, "band_gap_eV": [0.89, 1.015, 1.136, 0.965, 0.799], "rise_of_the_valence_top_beyond_its_mean_slope_meV": [97, 46, 0, 86, 169], "what_spin–orbit_coupling_would_add_to_that_rise_meV": [0, 0, 0, -14, -16], "charge_+1": {"change_in_formation_energy_meV": [120, 66, 0, 51, 86], "the_same_at_the_conduction_band_meV": [-126, -55, 0, -120, -251], "mean_distance_from_Pt_to_its_3_nearest_Si_Å": [2.342, 2.349, 2.357, 2.365, 2.373], "mean_distance_from_Al_to_its_3_nearest_Si_Å": [2.417, 2.427, 2.438, 2.448, 2.459]}, "charge_0": {"plane": ["(0 0 1)", "(0 0 1)", null, "(1 0 0)", "(1 0 0)"], "change_in_formation_energy_meV": [-63, -16, 0, -69, -146], "mean_distance_from_Pt_to_its_3_nearest_Si_Å": [2.325, 2.333, 2.34, 2.347, 2.354], "mean_distance_from_Al_to_its_3_nearest_Si_Å": [2.421, 2.43, 2.441, 2.451, 2.462]}, "charge_-1": {"plane": ["(0 0 1)", "(0 0 1)", null, "(1 0 0)", "(1 0 0)"], "change_in_formation_energy_meV": [-268, -105, 0, -180, -362], "mean_distance_from_Pt_to_its_3_nearest_Si_Å": [2.302, 2.308, 2.314, 2.321, 2.327], "mean_distance_from_Al_to_its_1_nearest_Pt_Å": [2.411, 2.42, 2.429, 2.441, 2.454]}, "(+1/0)_above_the_valence_band_eV": [0.171, 0.273, 0.355, 0.235, 0.123], "(0/-1)_above_the_valence_band_eV": [0.432, 0.548, 0.637, 0.526, 0.421]}, "uniaxial_stress_along_[1 1 0]_unless_another_is_named": {"strain_%": [-1.0, 0.0, 1.0], "stress_GPa": [-1.76, 0.0, 1.7], "volume_change_per_unit_strain": 0.59, "band_gap_eV": [1.027, 1.136, 1.048], "rise_of_the_valence_top_beyond_its_mean_slope_meV": [74, 0, 40], "what_spin–orbit_coupling_would_add_to_that_rise_meV": [-13, 0, -5], "charge_+1": {"direction": ["[1 1 0]", null, "[1 -1 0]"], "change_in_formation_energy_meV": [75, 0, 15], "the_same_at_the_conduction_band_meV": [-34, 0, -73], "mean_distance_from_Pt_to_its_3_nearest_Si_Å": [2.355, 2.357, 2.363], "mean_distance_from_Al_to_its_3_nearest_Si_Å": [2.435, 2.438, 2.445]}, "charge_0": {"direction": ["[0 1 1]", null, "[0 1 -1]"], "change_in_formation_energy_meV": [-27, 0, -85], "mean_distance_from_Pt_to_its_3_nearest_Si_Å": [2.338, 2.34, 2.345], "mean_distance_from_Al_to_its_3_nearest_Si_Å": [2.438, 2.441, 2.448]}, "charge_-1": {"direction": ["[0 1 1]", null, "[0 1 -1]"], "change_in_formation_energy_meV": [-133, 0, -178], "mean_distance_from_Pt_to_its_3_nearest_Si_Å": [2.313, 2.314, 2.319], "mean_distance_from_Al_to_its_1_nearest_Pt_Å": [2.42, 2.429, 2.431]}, "(+1/0)_above_the_valence_band_eV": [0.253, 0.355, 0.255], "(0/-1)_above_the_valence_band_eV": [0.532, 0.637, 0.544]}}, "run_times": ["HSE06 relaxation and search for lower states of the perfect supercell, in the DFT code (256 atoms): 30 s on one H200.", "HSE06 relaxation and search for lower states, in the DFT code, 3 runs (256 atoms): 45 to 87 s each on one H100.", "HSE06 relaxations and searches for lower states under strain of the perfect supercell, in the DFT code, 2 runs (256 atoms): 59 to 105 s each on one H100.", "HSE06 relaxations and searches for lower states under strain of the perfect supercell, in the DFT code, 5 runs (256 atoms): 60 to 110 s each on one H200.", "HSE06 relaxations and searches for lower states under strain, in the DFT code, 3 runs (256 atoms): 281 to 312 s each on one H100.", "r²SCAN relaxation and search for lower states of the perfect supercell, in the DFT code (256 atoms): 229 s on 16 vCPUs (AMD EPYC).", "r²SCAN relaxation, in the DFT code (256 atoms): 430 s on 8 vCPUs (AMD EPYC 9755).", "r²SCAN relaxation, in the DFT code (256 atoms): 343 s on 16 vCPUs (AMD EPYC 9755).", "HSE06 relaxation, in the DFT code, 2 runs (256 atoms): 20 to 21 s each on one H100.", "DD-r²SCAN relaxation and search for lower states of the perfect supercell, in the DFT code (256 atoms): 62 s on one H200.", "DD-r²SCAN relaxation and search for lower states, in the DFT code, 3 runs (256 atoms): 73 to 98 s each on one H100.", "r²SCAN relaxation and search for lower states, in the DFT code, 3 runs (256 atoms): 455 to 951 s each on 16 vCPUs (AMD EPYC 9755, Intel Xeon 6975P-C, Intel Xeon Platinum 8488C)."]}